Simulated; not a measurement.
{"material": "Pm-3m NdZn(111) on R-3m Ca₂AsI(0001)", "family": "metals on semiconductors and insulators", "design": {"substrate": "Ca2AsI", "film": "NdZn", "fit": 1}, "method": "One abrupt interface between two stoichiometric slabs in vacuum, at 0 K, with the film strained to the substrate. Indices are on the axes of each space group's standard setting. Each crystal was relaxed beforehand in r²SCAN+rVV10 in VASP. The learned potential PET-MAD ranked its faces and endings, and with D3 chose the arrangement, and but for magnetic metals and some other magnets set the film's thinning and inner displacements and each slab's far face, which DFT holds as they are. r²SCAN+rVV10 in our DFT code (PAW, 480 eV, dipole correction) relaxed up to 6 Å on each side of the interface, and the same atoms of each slab alone, for up to three pairs of endings. The values are those of the pair with the highest work of separation less the cost of its two cuts, which is the potential's less what the bare slabs gain in DFT. Band edges are those of the unstrained bulk crystals in HSE06, plus any spin–orbit shift from r²SCAN in VASP, lined up by the atoms' potentials in each slab's middle, and followed to the interface along any field there.", "check_against_measurements": {"summary": "The barriers were compared with published measurements on 249 pairs, whatever face was measured and with a pair's two barriers related by its measured gap, and were 0.45 eV off for electrons and 0.53 for holes (root mean square), with the largest misses on wide gaps. Their differences between two substrates under one metal beat predicting none, though for electrons only narrowly without the gaps of over 5 eV, but those between two metals on one substrate didn't: they were 0.44 eV off against 0.38, though 70% of those measured at 0.2 eV or more had the right sign. The works were compared with those of 62 pairs, mostly from liquid drops on ceramics or glass and then raised by 28% (the median by which the solid metals' calculated surface energies exceed their liquids' measured surface tensions), and were 0.76 J/m² too high on average, most of all on nitrides, SiC and diamond, and their differences were worse than predicting none (1.04 against 0.54 J/m²). The dipole is unchecked. Where two metals' barriers were calculated to differ by 0.65 eV or more, the measured difference was typically a third of that, so a ranking of metals is the calculation's, and may not hold in real contacts. The 25 electron barriers that were calculated at 0.6 eV or less, with 1.5 eV or more for holes, were 0.5 eV too low on average. About a fifth of the library was added after this comparison: most of its magnets, ordered alloys and semimetals, every crystal of over 24 atoms, and those with Pr, Nd or a noble gas. Eleven electron barriers with those metals, seven of them Cr's, were then 0.77 eV off, or 0.43 without Cr on BN, which was 2.2 eV too low. Three more were stopped unfinished.", "properties": {"electron barrier": {"bar": "missed, with an error in a change of substrate of 0.63 eV, against a bar of 0.40 and 1.31 for predicting no change", "least_change_taken_as_resolved": "0.65 eV"}, "hole barrier": {"bar": "missed, with an error in a change of substrate of 0.80 eV, against a bar of 0.40 and 1.71 for predicting no change", "least_change_taken_as_resolved": "0.8 eV"}}, "failed": {"a barrier's change between two metals on one substrate": "an error of 0.44 eV, against a bar of 0.40 and 0.38 for predicting no change", "work of separation": "an error in a change of 1.04 J/m², against a bar of 0.45 and 0.54 for predicting no change"}}, "known_limit": "Against measurements of liquid metals on crystals with a gap, this method's works of separation did worse than predicting no change. They are those of ideal, clean faces, and can be many times the measured ones, above all on diamond, SiC and nitrides. Our DFT code often warns that a k-mesh, which is shifted off Γ, lacks the crystal's symmetry. For 107 bulk crystals with that warning, the HSE06 gaps were within 0.1 eV of VASP's. Its effect on the slabs is untested.", "warnings": ["The 4f electrons of Nd are held in the core, as for a trivalent atom, by pslibrary's PAW files with an added f projector that was set by agreement with VASP.", "Nothing tests how far the two crystals would react in time, or whether this interface could be grown. Other faces, endings or oxygen contents can give very different values."], "caution": "Some of these results are doubtful; see the notes after them.", "substrate": {"formula": "Ca2AsI", "space_group": "R-3m", "lattice_lengths_A": [4.372, 4.372, 22.211], "face": "(0001)", "cells_in_the_ending": 2, "outer_planes_before_relaxing": "I, Ca₂ at 2.3 Å", "on_the_relaxed_bare_face": "each element's outermost atom lies at a depth of 0.0 Å for I, 2.0 Å for Ca and 3.4 Å for As", "hse06_gap_eV": 2.1, "r2scan_rvv10_gap_without_spin_orbit_coupling_eV": 1.8, "spin_orbit_coupling_included": true, "bare_ionisation_energy_eV": 5.05, "bare_electron_affinity_eV": 2.95}, "film": {"formula": "NdZn", "space_group": "Pm-3m", "lattice_lengths_A": [3.652, 3.652, 3.652], "face": "(111)", "cells_in_the_ending": 1, "outer_planes_before_relaxing": "Zn, Nd at 1.1 Å, Zn at 2.1 Å", "on_the_relaxed_bare_face": "each element's outermost atom lies at a depth of 0.0 Å for Zn and 0.6 Å for Nd", "note": "The lattice lengths are the unstrained crystal's, and the bare levels the strained film's.", "bare_work_function_eV": 3.51}, "fit": "3 cells of NdZn(111) on 4 of Ca₂AsI(0001), with [11-2] along [1-210], in 66.2 Å² and 84 atoms; the film is strained by −2.2% and −2.2% in the plane and +2.4% along its normal", "values": {"electron_barrier_eV": 0.98, "hole_barrier_eV": 1.12, "work_of_separation_J_per_m2": 0.72, "shortest_distance_across_A": 3.34, "interface_dipole_eV": -0.42}, "standard_errors": {}, "definitions": {"electron_barrier_eV": "The substrate's conduction edge less the Fermi level.", "hole_barrier_eV": "The Fermi level less the substrate's valence edge.", "work_of_separation_J_per_m2": "The energy to part the interface into two relaxed slabs, with the film still strained.", "shortest_distance_across_A": "The shortest distance between an atom of the substrate and one of the film.", "interface_dipole_eV": "How far joining raises the film's levels against the substrate's, from where a common vacuum level puts them."}, "search": ["the learned potential PET-MAD, with D3's dispersion, relaxed 32 placings of 2 pairs of endings, and has a work of separation of 0.74 J/m² for this one", "Ca₂AsI(0001) is made neutral by a partly filled outer plane, and ends, before relaxing and in 2 cells of its face, in I, Ca₂ at 2.3 Å", "NdZn ends, before relaxing and in one cell of its face, in Zn, Nd at 1.1 Å, Zn at 2.1 Å", "the potential has no spin, and was given La in place of Nd"], "other_endings": ["in the same DFT with NdZn ending in Nd, Zn at 1.1 Å, Nd at 2.1 Å, which ranks 0.29 J/m² behind: electron barrier 0.57 eV, hole barrier 1.54 eV, dipole −1.12 eV and work of separation 0.46 J/m², with a bare work function of 2.39 eV for NdZn and Nd–I nearest across (its joined cell's furthest atom, of Zn, moved 0.50 Å)"], "bonding": "shortest distance across 3.34 Å (Nd–I, the film's atom first); contacts within 1.17 times their covalent radii and 0.7 Å of both atoms' shortest: Nd–I 9.1 per nm² at 3.34–3.46 Å", "structure": {"cell_A": [[-8.744, 0.0, 0.0], [4.372, -7.572, 0.0], [0.0, 0.0, 50.4]], "symbols": "I Ca Ca As As Ca Ca I I Ca Ca As As Ca Ca I I Ca Ca As As Ca Ca I I Ca Ca As As Ca Ca I I Ca Ca As As Ca Ca I I Ca Ca As As Ca Ca I Nd Zn Nd Zn Nd Zn Nd Zn Nd Zn Nd Zn Nd Zn Nd Zn Nd Zn Nd Zn Nd Zn Nd Zn Nd Zn Nd Zn Nd Zn Nd Zn Nd Zn Nd Zn", "substrate_atoms": 48, "positions_from_the_learned_potential_A": [[-0.13, -2.6, 7.51], [-2.07, -3.73, 9.72], [2.04, -3.88, 9.53], [-0.0, -5.06, 11.21], [-4.37, -5.05, 10.95], [-2.24, -6.35, 12.47], [0.05, -2.5, 12.55], [2.19, -3.79, 14.76], [-2.19, -3.79, 14.76], [-0.0, -5.05, 17.02], [-4.37, -5.05, 17.02], [-0.0, -2.52, 18.47], [-4.37, -2.52, 18.47], [-2.19, -3.79, 19.91], [-4.37, -7.57, 19.91], [-4.37, -5.05, 22.17], [-0.0, -5.05, 22.17], [0.0, -2.52, 24.44], [-2.22, -6.29, 24.38], [-6.53, -3.81, 25.91], [-2.22, -3.8, 25.91], [-0.01, -5.1, 27.22], [-4.38, -5.04, 27.52], [0.02, -2.55, 29.29], [2.06, -6.39, 7.51], [0.12, -7.51, 9.72], [-0.15, -0.09, 9.53], [-2.19, -1.27, 11.21], [-6.56, -1.27, 10.95], [-4.43, -2.56, 12.47], [2.24, -6.28, 12.55], [4.37, -7.57, 14.76], [-0.0, -7.57, 14.76], [-2.19, -1.26, 17.02], [-6.56, -1.26, 17.02], [2.19, -6.31, 18.47], [-2.19, -6.31, 18.47], [0.0, -7.57, 19.91], [-6.56, -3.79, 19.91], [-6.56, -1.26, 22.17], [-2.19, -1.26, 22.17], [2.23, -6.29, 24.38], [-4.37, -2.57, 24.38], [-4.36, -7.53, 25.91], [0.0, -7.57, 25.67], [-2.21, -1.23, 27.22], [-6.51, -1.24, 27.23], [-4.34, -0.03, 29.43], [0.04, -2.57, 42.89], [-7.25, -0.05, 41.83], [-5.8, -2.57, 40.7], [0.04, -2.56, 39.71], [-7.25, -0.04, 38.46], [-5.79, -2.57, 37.36], [0.04, -2.57, 36.28], [-7.2, -0.17, 34.85], [-5.73, -2.66, 33.88], [0.02, -2.59, 33.25], [-6.93, -0.66, 31.45], [-5.09, -3.78, 30.76], [-4.34, -5.09, 42.89], [-2.88, -2.57, 41.83], [-1.43, -5.09, 40.7], [-4.33, -5.09, 39.71], [-2.88, -2.57, 38.46], [-1.42, -5.09, 37.36], [-4.34, -5.09, 36.28], [-2.81, -2.46, 34.82], [-1.56, -5.12, 33.92], [-4.35, -5.08, 32.98], [-2.54, -2.03, 31.42], [-2.81, -5.13, 30.8], [-4.34, -0.05, 42.89], [1.49, -5.09, 41.83], [-1.43, -0.04, 40.7], [-4.33, -0.04, 39.71], [1.49, -5.09, 38.46], [-1.42, -0.05, 37.36], [-4.34, -0.05, 36.28], [1.37, -5.08, 34.8], [3.0, -7.52, 33.88], [-4.33, -0.04, 33.23], [0.83, -5.05, 31.42], [3.64, -6.42, 30.79]], "relaxed_positions_A": [[-0.13, -2.6, 7.51], [-2.07, -3.73, 9.72], [2.04, -3.88, 9.53], [-0.0, -5.06, 11.21], [-4.37, -5.05, 10.95], [-2.24, -6.35, 12.47], [0.05, -2.5, 12.55], [2.19, -3.79, 14.76], [-2.19, -3.79, 14.76], [0.0, -5.05, 17.02], [-4.37, -5.05, 17.02], [0.0, -2.52, 18.47], [-4.37, -2.52, 18.47], [-2.19, -3.79, 19.91], [-4.37, -7.57, 19.91], [-4.37, -5.05, 22.17], [0.0, -5.05, 22.17], [0.0, -2.53, 24.46], [-2.22, -6.29, 24.4], [-6.52, -3.81, 25.91], [-2.21, -3.8, 25.91], [-0.0, -5.09, 27.24], [-4.36, -5.05, 27.52], [0.03, -2.54, 29.33], [2.06, -6.39, 7.51], [0.12, -7.51, 9.72], [-0.15, -0.09, 9.53], [-2.19, -1.27, 11.21], [-6.56, -1.27, 10.95], [-4.43, -2.56, 12.47], [2.24, -6.28, 12.55], [4.37, -7.57, 14.76], [0.0, -7.57, 14.76], [-2.19, -1.26, 17.02], [-6.56, -1.26, 17.02], [2.19, -6.31, 18.47], [-2.19, -6.31, 18.47], [0.0, -7.57, 19.91], [-6.56, -3.79, 19.91], [-6.56, -1.26, 22.17], [-2.19, -1.26, 22.17], [2.23, -6.29, 24.41], [-4.37, -2.57, 24.41], [-4.36, -7.54, 25.91], [0.01, -7.58, 25.69], [-2.2, -1.24, 27.24], [-6.52, -1.25, 27.24], [-4.35, -0.0, 29.46], [0.03, -2.56, 42.67], [-7.26, -0.03, 41.61], [-5.81, -2.56, 40.49], [0.03, -2.55, 39.5], [-7.26, -0.03, 38.25], [-5.8, -2.56, 37.15], [0.03, -2.56, 36.07], [-7.22, -0.13, 34.82], [-5.72, -2.67, 33.85], [0.02, -2.58, 33.1], [-7.02, -0.56, 31.5], [-5.11, -3.76, 30.79], [-4.35, -5.08, 42.67], [-2.89, -2.56, 41.61], [-1.44, -5.08, 40.49], [-4.34, -5.08, 39.5], [-2.89, -2.56, 38.25], [-1.43, -5.08, 37.15], [-4.35, -5.08, 36.07], [-2.84, -2.47, 34.86], [-1.59, -5.07, 33.86], [-4.37, -5.1, 32.95], [-2.6, -2.1, 31.48], [-2.83, -5.11, 30.79], [-4.35, -0.03, 42.67], [1.48, -5.08, 41.61], [-1.44, -0.03, 40.49], [-4.34, -0.03, 39.5], [1.48, -5.08, 38.25], [-1.43, -0.03, 37.15], [-4.35, -0.03, 36.07], [1.38, -5.08, 34.81], [3.0, -7.51, 33.83], [-4.36, -0.03, 33.1], [0.92, -5.08, 31.5], [3.62, -6.42, 30.83]], "largest_force_eV_per_A": 0.045}, "notes_on_the_results": {"warnings": ["Ca₂AsI's bare levels, and so the dipole, are those of its partly filled plane, and may be far from a real surface's. So may the line-up, where the crystals hardly bond.", "The joined cell has rearranged, moving an atom of I in Ca₂AsI by 2.5 Å and an atom of Zn in NdZn by 1.4 Å, and another search could end elsewhere."]}, "run_times": ["structure search with the learned potential PET-MAD and D3 (84 atoms): 111 s on 16 vCPUs (AMD EPYC).", "r²SCAN+rVV10 potentials and edges of a bulk crystal in our DFT code (4 atoms): 8 s on 16 vCPUs (AMD EPYC).", "HSE06 band edges of a bulk crystal in our DFT code (4 atoms): 9 s on 16 vCPUs (AMD EPYC).", "r²SCAN+rVV10 relaxation of a slab in our DFT code, 5 runs (36 to 84 atoms): 38 to 417 s each on 16 vCPUs (AMD EPYC, Intel Xeon).", "r²SCAN+rVV10 single point of a slab in our DFT code, 5 runs (36 to 84 atoms): 36 to 348 s each on 16 vCPUs (Intel Xeon)."]}